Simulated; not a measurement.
{"formula": "SrOsO4", "space_group": "Pbcm", "property": "Bader charges", "method": {"name": "r²SCAN, with Bader's analysis of the density", "program": "our DFT code", "known_error": "In our tests on over 100 crystals, our DFT code's and VASP's mean charges of an element differed by 0.01 e in the median, and by about 0.3 e at most, in perchlorates, where our DFT code's match a calculation with all the electrons."}, "notes": ["Sites are numbered by element in the order of the structure's list, and are given only where an element's atoms differ by 0.05 e or more.", "A Bader charge is not an oxidation state: in a salt it's usually smaller, and in an alloy it also counts how the atoms share the space.", "Our own script averages the atoms' charges, and gives any maximum of the density on a bond between two like atoms of a non-metal or metalloid to those atoms.", "Electrons between the atoms, as in an electride, count as an atom's unless the density has a maximum there.", "The values leave out spin–orbit coupling.", "The remaining notes are on the crystal's structure and ground state.", "Without a U, r²SCAN can turn an insulating oxide or halide with moments into a metal.", "The magnetic orders were compared without spin–orbit coupling, which is strong on Os, and can change which is lowest.", "r²SCAN can give a metal moments that are too large, or that the real one lacks, and can choose the wrong order."], "caution": "The crystal's structure or ground state is in some doubt; see the notes after the results.", "values": {"mean_charges_e": {"Sr": 1.66, "Os": 2.55, "O": -1.05}, "charges_of_unlike_sites_e": {"O1": -1.1, "O2": -1.07, "O3": -1.02}, "mean_basin_volumes_Å3": {"Sr": 15.6, "Os": 10.2, "O": 12.3}}, "structure": {"cell": {"a": 5.446, "b": 7.441, "c": 7.393}, "sites": [["Sr", "4d", 0.4734, 0.19, 0.25], ["Os", "4a", 0, 0, 0], ["O", "4c", 0.138, 0.25, 0], ["O", "4d", 0.1093, 0.5224, 0.25], ["O", "8e", 0.3025, 0.5781, 0.5723]], "relaxed_in": "r²SCAN", "starting_structure": "a guess, made by putting other elements into another crystal's structure, and relaxing or resizing it with learned potentials"}, "ground_state": {"method": "r²SCAN", "program": "our DFT code", "energy_above_hull_meV_per_atom": 1, "magnetic_order": "antiferromagnetic"}, "notes_on_the_results": {"notes": ["The remaining notes are on the crystal's structure and ground state.", "Learned potentials relaxed some other structures of this formula and put them higher, and DFT didn't calculate them, so one may still be lower."]}, "run_times": {"this_property": ["Our DFT code, r²SCAN single point with Bader charges (24 atoms, 300 k-points, spin-polarised): 1.8 min on 16 vCPUs (Intel Xeon)."]}}